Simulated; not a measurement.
{"formula": "Na6Sr3P4S16", "space_group": "R3m", "property": "orbital make-up of the electronic states", "method": {"name": "r²SCAN, with Löwdin's projections of the states", "program": "our DFT code", "known_error": "In our tests on 61 crystals, our DFT code and VASP agreed within 0.05 eV on a centre and 1 point on a share nine times in ten, but another choice of orbitals often changes a share by 10 to 60% of itself, and typically moves a centre by 0.1 eV, or by 0.3 for an early metal's d and 0.7 for a metal's p."}, "notes": ["Our DFT code projects the states on free atoms' orbitals, made orthogonal by Löwdin's method, and our own script averages over energy, so counts and shares are approximate.", "A shell's centre is the mean energy of the middle 80% of its filled states, over all its element's atoms, and its marks are the means around their 10% and 90% points. Its count includes its share of the bonds, so a formally empty shell has one too.", "Energies are from the valence-band top, and states are counted down to −17 eV. A shell may have gaps between its marks, so its centre is a mean and needn't be a level. Weight in a distant band can pull a mark far out, and the centre too.", "The shares of the highest filled and the lowest empty state are means over any states that are degenerate with them. Those within 0.3 eV can differ, since a flatter band nearby can outweigh that state.", "The rest of the states lies in shells that aren't named, such as most elements' outer s, or in no orbital, as between the atoms. Most metals' empty p shells aren't projected on, so their neighbours' counts and shares take in part of that weight.", "The empty d shell of Sr is projected on for the shares, and not for the counts.", "The d shell of Sr is wide enough to take in part of the neighbours' states, so its weight in the filled states can be too high.", "The remaining notes are on the crystal's structure and ground state.", "The gap in r²SCAN is typically 20 to 30% too narrow, by our tests."], "values": {"filled_shells": {"P 3p": {"electrons_per_atom": 2.8, "centre_eV": null, "lower_mark_eV": null, "upper_mark_eV": -4.2}, "S 3p": {"electrons_per_atom": 4.9, "centre_eV": -2.01, "lower_mark_eV": -5.3, "upper_mark_eV": -0.5}}, "shares_within_0.3_eV_of_the_valence_band_top_percent": {"S 3p": 97, "Sr 4d": 2, "the rest": 1}, "shares_within_0.3_eV_of_the_conduction_band_bottom_percent": {"S 3p": 37, "Sr 4d": 22, "P 3p": 3, "the rest": 38}, "shares_of_the_highest_filled_state_percent": {"S 3p": 98, "Sr 4d": 1, "the rest": 1}, "shares_of_the_lowest_empty_state_percent": {"S 3p": 40, "Sr 4d": 22, "P 3p": 1, "the rest": 37}}, "structure": {"cell": {"a": 19.463, "c": 6.143}, "sites": [["Na", "18c", 0.0239, 0.2409, 0], ["Sr", "9b", 0.2476, 0.7524, 0.1174], ["P", "3a", 0, 0, 0.8575], ["P", "9b", 0.1597, 0.8403, 0.4441], ["S", "3a", 0, 0, 0.5204], ["S", "9b", 0.0999, 0.9001, 0.3747], ["S", "9b", 0.1711, 0.8289, 0.7738], ["S", "9b", 0.2748, 0.7252, 0.6159], ["S", "18c", 0.0971, 0.3669, 0.3049]], "relaxed_in": "r²SCAN", "starting_structure": "a guess, made by putting other elements into another crystal's structure, and relaxing or resizing it with learned potentials"}, "ground_state": {"method": "r²SCAN", "program": "our DFT code", "energy_above_hull_meV_per_atom": 3, "magnetic_order": "none"}, "notes_on_the_results": {"notes": ["Part of P 3p lies far down, among the s bands, which pull its lower mark down to −12.5 eV, and can pull its centre too, which comes out at −7.43 eV, so neither is given as a value."]}, "run_times": {"this_property": ["Our DFT code, r²SCAN single point with density of states, 2 runs (29 atoms, 5×5×5 k-mesh, 10×10×10 k-mesh for the density of states): 83 s to 3.1 min each on 16 vCPUs.", "Of these, the runs added for the analysis of the shells (methods run: r²SCAN) used 50 vCPU-minutes.", "Of these, the runs added for the analysis of the band edges (methods run: r²SCAN) used 22 vCPU-minutes.", "A calculation may also rest on runs that weren't added for it."]}}